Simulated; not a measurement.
{"material": "Pnma Sr₃GeO(010) on P-1 HfZrO₄(001) [baddeleyite (001)]", "family": "junctions of semiconductors and insulators", "design": {"substrate": "HfZrO4", "film": "Sr3GeO", "fit": 1}, "method": "One abrupt interface between two stoichiometric slabs in vacuum, at 0 K, with the film strained to the substrate. Indices are on the axes of each space group's standard setting. Each crystal was relaxed beforehand in r²SCAN+rVV10 in VASP. The learned potential PET-MAD ranked its faces and endings, and with D3 chose the arrangement, and but for magnetic metals and some other magnets set the film's thinning and inner displacements and each slab's far face, which DFT holds as they are. r²SCAN+rVV10 in our DFT code (PAW, 480 eV, dipole correction) relaxed up to 6 Å on each side of the interface, and the same atoms of each slab alone, for up to three pairs of endings. The values are those of the pair with the highest work of separation less the cost of its two cuts, which is the potential's less what the bare slabs gain in DFT. Band edges are those of the unstrained bulk crystals in HSE06, plus any spin–orbit shift from r²SCAN in VASP, lined up by the atoms' potentials in each slab's middle, and followed to the interface along any field there.", "check_against_measurements": {"summary": "The valence offsets were compared with published measurements on 103 pairs, whatever face was measured, and the conduction offsets on 40, many of them derived from measured gaps. They were 0.91 and 0.93 eV off (root mean square). Half of the valence offsets were within 0.38 eV, but 19 missed by over 1 eV, and the worst by 3.9 eV. Sorted afterwards, those with a face that is said to be made neutral by a partly filled plane, or with a warning of a field, did no better than predicting no change, and those with a gap of over 6 eV were about 1.2 eV off. The work and the dipole are unchecked. About a fifth of the library was added after this comparison: most of its magnets, ordered alloys and semimetals, every crystal of over 24 atoms, and those with Pr, Nd or a noble gas.", "properties": {"valence offset": {"bar": "missed, with a mean error in a change of 0.92 eV, against a bar of 0.35 and 1.76 for predicting no change", "least_change_taken_as_resolved": "0.95 eV"}, "conduction offset": {"bar": "missed, with a mean error in a change of 0.70 eV, against a bar of 0.35 and 1.42 for predicting no change", "least_change_taken_as_resolved": "0.95 eV"}}}, "warnings": ["HfZrO₄ is a small ordered cell, which stands for a crystal whose mixed atoms are usually disordered. Its gap and band edges may differ from a random one's by a few tenths of an eV.", "Nothing tests how far the two crystals would react in time, or whether this interface could be grown. Other faces, endings or oxygen contents can give very different values."], "caution": "Some of these results are doubtful; see the notes after them.", "substrate": {"formula": "HfZrO4", "space_group": "P-1", "lattice_lengths_A": [5.118, 5.194, 5.295], "face": "(001)", "cells_in_the_ending": 1, "outer_planes_before_relaxing": "O, HfO at 0.8 Å, ZrO at 1.5 Å, O₂ at 2.5 Å (the cut goes through a plane of O₂, and leaves it partly filled, with O)", "on_the_relaxed_bare_face": "each element's outermost atom lies at a depth of 0.0 Å for O, 0.9 Å for Hf and 1.1 Å for Zr", "hse06_gap_eV": 5.37, "r2scan_rvv10_gap_without_spin_orbit_coupling_eV": 4.29, "spin_orbit_coupling_included": true, "bare_ionisation_energy_eV": 8.36, "bare_electron_affinity_eV": 2.99}, "film": {"formula": "Sr3GeO", "space_group": "Pnma", "lattice_lengths_A": [7.117, 10.069, 7.128], "face": "(010)", "cells_in_the_ending": 1, "outer_planes_before_relaxing": "Sr₂O, Sr₂Ge₂ at 2.5 Å (the cut goes through a plane of Sr₄O₂, and leaves it partly filled, with Sr₂O)", "on_the_relaxed_bare_face": "each element's outermost atom lies at a depth of 0.0 Å for O, 0.2 Å for Sr and 2.3 Å for Ge", "note": "The lattice lengths are the unstrained crystal's, and the bare levels the strained film's.", "hse06_gap_eV": 0.66, "r2scan_rvv10_gap_without_spin_orbit_coupling_eV": 0.51, "spin_orbit_coupling_included": true, "bare_ionisation_energy_eV": 2.28, "bare_electron_affinity_eV": 1.63}, "fit": "1 cell of Sr₃GeO(010) on 2 of HfZrO₄(001), with [100] along [1-10], in 53.2 Å² and 146 atoms; the film is strained by +3.1% and +1.6% in the plane and −1.1% along its normal", "values": {"valence_offset_eV": 5.09, "conduction_offset_eV": 0.38, "work_of_separation_J_per_m2": 1.65, "shortest_distance_across_A": 1.93, "interface_dipole_eV": -0.99, "alignment": "staggered (type II), with the lower conduction edge in HfZrO₄ and the higher valence edge in Sr₃GeO"}, "standard_errors": {"valence_offset_eV": 0.2, "conduction_offset_eV": 0.2, "interface_dipole_eV": 0.2}, "definitions": {"valence_offset_eV": "The film's valence edge less the substrate's.", "conduction_offset_eV": "The film's conduction edge less the substrate's.", "work_of_separation_J_per_m2": "The energy to part the interface into two relaxed slabs, with the film still strained.", "shortest_distance_across_A": "The shortest distance between an atom of the substrate and one of the film.", "interface_dipole_eV": "How far joining raises the film's levels against the substrate's, from where a common vacuum level puts them.", "standard_errors": "Rough allowances for tied endings, a field in a slab, charge in r²SCAN's bands or a semimetal's gap on the k-mesh. They aren't statistical, and leave out the method's own error."}, "search": ["the learned potential PET-MAD, with D3's dispersion, relaxed 32 placings of 2 pairs of endings, and has a work of separation of 1.84 J/m² for this one", "HfZrO₄ ends, before relaxing and in one cell of its face, in O, HfO at 0.8 Å, ZrO at 1.5 Å, O₂ at 2.5 Å (the cut goes through a plane of O₂, and leaves it partly filled, with O)", "Sr₃GeO ends, before relaxing and in one cell of its face, in Sr₂O, Sr₂Ge₂ at 2.5 Å (the cut goes through a plane of Sr₄O₂, and leaves it partly filled, with Sr₂O)", "HfZrO₄'s indices are on its ordered cell's axes, and its (001) is the (001) face of its parent baddeleyite"], "other_endings": ["in the same DFT with HfZrO₄ ending in O, ZrO at 0.8 Å, HfO at 1.6 Å, O₂ at 2.5 Å (the cut goes through a plane of O₂, and leaves it partly filled, with O), which ranks 0.23 J/m² behind: valence offset +4.60 eV, conduction offset −0.11 eV, dipole −1.42 eV and work of separation 1.38 J/m², with a bare ionisation energy of 8.30 eV for HfZrO₄ and O–Zr nearest across (its joined cell's furthest atom, of O, moved 0.71 Å; less sure, for next to no gap in the joined cell)"], "bonding": "shortest distance across 1.93 Å (O–Zr, the film's atom first); contacts within 1.17 times their covalent radii and 0.7 Å of both atoms' shortest: O–Zr 1.9 per nm² at 1.93 Å, Sr–O 11.3 per nm² at 2.34–2.86 Å", "structure": {"cell_A": [[-5.106, 5.194, 0.0], [-5.131, -5.194, 0.0], [0.0, 0.0, 60.48]], "symbols": "O O Hf Zr O O O O Zr Hf O O O O Hf Zr O O O O Zr Hf O O O O Hf Zr O O O O Zr Hf O O O O Hf Zr O O O O Zr Hf O O O O Hf Zr O O O O Zr Hf O O O O Hf Zr O O O O Zr Hf O O O O Hf Zr O O O O Zr Hf O O O O Hf Zr O O O O Zr Hf O O O Sr Sr Sr Sr Ge Ge Sr Sr O O Sr Sr Sr Sr Ge Ge Sr Sr O O Sr Sr Sr Sr Ge Ge Sr Sr O O Sr Sr Sr Sr Ge Ge Sr Sr O O Sr Sr Sr Sr Ge Ge Sr Sr O", "substrate_atoms": 96, "positions_from_the_learned_potential_A": [[-7.01, -1.06, 7.4], [-4.65, 1.61, 7.73], [-3.11, 2.87, 8.33], [-0.74, 0.22, 8.53], [-4.35, 4.18, 9.07], [-2.31, 1.34, 9.46], [-7.09, -1.35, 9.99], [-5.14, -4.22, 10.5], [-8.57, -0.19, 10.9], [-6.32, -2.78, 11.28], [-4.64, 3.55, 11.64], [-2.76, 1.33, 12.23], [-7.43, -1.22, 12.55], [-5.58, -3.42, 13.22], [-3.84, 2.84, 13.5], [-1.63, 0.25, 13.92], [-5.01, 4.36, 14.2], [-3.21, 1.38, 14.91], [-7.83, -1.32, 15.13], [-0.9, 0.89, 15.84], [-9.41, -0.19, 16.11], [-7.2, -2.78, 16.54], [-5.47, -1.71, 16.82], [-3.63, 1.3, 17.52], [-8.27, -1.25, 17.74], [-6.44, -3.44, 18.44], [-4.7, 2.83, 18.72], [-2.49, 0.24, 19.15], [-5.88, -0.85, 19.42], [-4.07, 1.37, 20.14], [-8.69, -1.33, 20.35], [-1.76, 0.88, 21.06], [-5.15, -0.21, 21.34], [-2.93, 2.4, 21.77], [-6.34, -1.72, 22.04], [-4.52, 1.32, 22.79], [-4.01, 3.92, 23.05], [-2.09, 1.64, 23.66], [-5.55, -2.4, 23.87], [-3.42, 0.28, 24.32], [-6.82, -1.01, 24.79], [-4.93, 1.35, 25.38], [-4.47, 3.85, 25.71], [-2.61, 0.96, 26.4], [-5.91, -0.49, 26.67], [-3.93, 2.28, 27.1], [-7.38, -1.66, 27.57], [-4.52, -1.83, 27.7], [-1.89, -1.06, 7.4], [-4.66, -3.58, 7.73], [-3.13, -2.33, 8.33], [-5.86, 0.22, 8.53], [-4.36, -1.02, 9.07], [-7.43, 1.34, 9.46], [-1.97, -1.35, 9.99], [-5.13, 0.97, 10.5], [-3.46, -0.19, 10.9], [-6.31, 2.41, 11.28], [-4.65, -1.65, 11.64], [-7.88, 1.33, 12.23], [-2.31, -1.22, 12.55], [-5.57, 1.77, 13.22], [-3.85, -2.35, 13.5], [-6.75, 0.25, 13.92], [-5.02, -0.84, 14.2], [-8.33, 1.38, 14.91], [-2.71, -1.32, 15.13], [-6.02, 0.89, 15.84], [-4.29, -0.19, 16.11], [-7.19, 2.41, 16.54], [-5.46, 3.48, 16.82], [-8.75, 1.3, 17.52], [-3.15, -1.25, 17.74], [-6.43, 1.76, 18.44], [-4.72, -2.37, 18.72], [-7.61, 0.24, 19.15], [-5.87, 4.34, 19.42], [-4.09, -3.83, 20.14], [-3.58, -1.33, 20.35], [-6.88, 0.88, 21.06], [-5.14, 4.99, 21.34], [-2.95, -2.79, 21.77], [-6.32, 3.47, 22.04], [-4.47, -3.92, 22.77], [-3.99, -1.22, 22.91], [-7.3, 1.72, 23.78], [-5.58, 2.82, 23.98], [-8.44, 0.16, 24.44], [-1.89, -1.12, 24.94], [-4.85, -3.81, 25.37], [-4.46, -1.26, 25.32], [-7.67, 0.87, 26.49], [-0.82, -0.03, 26.56], [-3.12, -2.38, 26.44], [-6.65, 3.44, 27.49], [-5.18, 0.92, 28.03], [-0.43, 0.36, 53.08], [-8.49, 0.29, 52.87], [-6.19, -2.74, 52.89], [-5.17, 0.37, 50.85], [-1.1, -0.7, 51.13], [-3.6, -2.47, 50.85], [-3.34, 2.9, 50.8], [-6.1, -2.63, 48.75], [-8.35, 0.33, 48.77], [-5.72, 0.09, 48.42], [-0.69, -0.03, 48.36], [-5.44, 2.64, 48.04], [-3.18, -0.32, 48.05], [-6.09, -0.26, 45.89], [-5.5, -4.81, 45.9], [-3.08, -2.68, 45.89], [-3.07, 2.49, 45.89], [-3.19, -0.26, 43.7], [-5.47, 2.61, 43.71], [-0.63, 0.02, 43.4], [-5.75, 0.02, 43.4], [-8.32, 0.3, 43.11], [-6.04, -2.57, 43.1], [-5.41, 0.29, 40.92], [-0.89, -0.35, 40.91], [-3.32, -2.48, 40.91], [-3.31, 2.74, 40.91], [-6.04, -2.57, 38.73], [-8.32, 0.3, 38.72], [-5.75, 0.02, 38.43], [-0.63, 0.02, 38.42], [-5.47, 2.61, 38.12], [-3.19, -0.26, 38.13], [-6.09, -0.26, 35.93], [-5.5, -4.81, 35.94], [-3.08, -2.68, 35.93], [-3.07, 2.49, 35.94], [-3.17, -0.28, 33.7], [-5.61, 2.6, 33.6], [-0.65, 0.01, 33.6], [-5.72, 0.01, 33.43], [-8.37, 0.16, 33.06], [-6.04, -2.65, 33.14], [-4.88, 0.33, 30.64], [-6.23, 3.93, 29.92], [-3.4, -2.52, 31.33], [-3.38, 2.88, 30.93], [-5.96, -2.79, 29.33], [-8.13, 0.35, 29.04], [-5.28, -4.81, 28.35]], "relaxed_positions_A": [[-7.01, -1.06, 7.4], [-4.65, 1.61, 7.73], [-3.11, 2.87, 8.33], [-0.74, 0.22, 8.53], [-4.35, 4.18, 9.07], [-2.31, 1.34, 9.46], [-7.09, -1.35, 9.99], [-5.14, -4.22, 10.5], [-8.57, -0.19, 10.9], [-6.32, -2.78, 11.28], [-4.64, 3.55, 11.64], [-2.76, 1.33, 12.23], [-7.43, -1.22, 12.55], [-5.58, -3.42, 13.22], [-3.84, 2.84, 13.5], [-1.63, 0.25, 13.92], [-5.01, 4.36, 14.2], [-3.21, 1.38, 14.91], [-7.83, -1.32, 15.13], [-0.9, 0.89, 15.84], [-9.41, -0.19, 16.11], [-7.2, -2.78, 16.54], [-5.47, -1.71, 16.82], [-3.63, 1.3, 17.52], [-8.27, -1.25, 17.74], [-6.44, -3.44, 18.44], [-4.7, 2.83, 18.72], [-2.49, 0.24, 19.15], [-5.88, -0.85, 19.42], [-4.07, 1.37, 20.14], [-8.69, -1.33, 20.35], [-1.76, 0.88, 21.06], [-5.15, -0.21, 21.34], [-2.93, 2.4, 21.77], [-6.34, -1.72, 22.04], [-4.52, 1.31, 22.76], [-4.01, 3.92, 23.03], [-2.11, 1.66, 23.64], [-5.55, -2.39, 23.88], [-3.42, 0.3, 24.34], [-6.82, -1.0, 24.74], [-4.95, 1.36, 25.36], [-4.46, 3.85, 25.71], [-2.66, 0.94, 26.4], [-5.91, -0.49, 26.66], [-3.94, 2.29, 27.16], [-7.38, -1.66, 27.52], [-4.55, -1.82, 27.67], [-1.89, -1.06, 7.4], [-4.66, -3.58, 7.73], [-3.13, -2.33, 8.33], [-5.86, 0.22, 8.53], [-4.36, -1.02, 9.07], [-7.43, 1.34, 9.46], [-1.97, -1.35, 9.99], [-5.13, 0.97, 10.5], [-3.46, -0.19, 10.9], [-6.31, 2.41, 11.28], [-4.65, -1.65, 11.64], [-7.88, 1.33, 12.23], [-2.31, -1.22, 12.55], [-5.57, 1.77, 13.22], [-3.85, -2.35, 13.5], [-6.75, 0.25, 13.92], [-5.02, -0.84, 14.2], [-8.33, 1.38, 14.91], [-2.71, -1.32, 15.13], [-6.02, 0.89, 15.84], [-4.29, -0.19, 16.11], [-7.19, 2.41, 16.54], [-5.46, 3.48, 16.82], [-8.75, 1.3, 17.52], [-3.15, -1.25, 17.74], [-6.43, 1.76, 18.44], [-4.72, -2.37, 18.72], [-7.61, 0.24, 19.15], [-5.87, 4.34, 19.42], [-4.09, -3.83, 20.14], [-3.58, -1.33, 20.35], [-6.88, 0.88, 21.06], [-5.14, 4.99, 21.34], [-2.95, -2.79, 21.77], [-6.32, 3.47, 22.04], [-4.49, -3.92, 22.73], [-3.99, -1.22, 22.89], [-7.31, 1.72, 23.72], [-5.58, 2.82, 24.0], [-8.43, 0.17, 24.45], [-1.88, -1.11, 24.91], [-4.9, -3.82, 25.32], [-4.44, -1.26, 25.31], [-7.69, 0.89, 26.43], [-0.82, -0.01, 26.57], [-3.11, -2.36, 26.47], [-6.65, 3.47, 27.49], [-5.25, 0.91, 28.01], [-0.43, 0.32, 53.01], [-8.48, 0.25, 52.8], [-6.18, -2.78, 52.83], [-5.16, 0.33, 50.79], [-1.09, -0.74, 51.06], [-3.6, -2.51, 50.78], [-3.33, 2.86, 50.74], [-6.1, -2.67, 48.68], [-8.35, 0.29, 48.7], [-5.71, 0.05, 48.35], [-0.69, -0.07, 48.29], [-5.43, 2.6, 47.98], [-3.17, -0.36, 47.99], [-6.08, -0.3, 45.83], [-5.5, -4.85, 45.83], [-3.07, -2.72, 45.83], [-3.06, 2.45, 45.83], [-3.18, -0.3, 43.64], [-5.47, 2.57, 43.64], [-0.63, -0.02, 43.34], [-5.75, -0.02, 43.34], [-8.31, 0.26, 43.05], [-6.03, -2.61, 43.04], [-5.4, 0.26, 40.85], [-0.89, -0.38, 40.85], [-3.32, -2.52, 40.85], [-3.31, 2.7, 40.85], [-6.03, -2.61, 38.66], [-8.31, 0.26, 38.66], [-5.75, -0.02, 38.36], [-0.63, -0.02, 38.36], [-5.47, 2.57, 38.06], [-3.18, -0.3, 38.06], [-6.08, -0.3, 35.87], [-5.5, -4.85, 35.87], [-3.07, -2.72, 35.87], [-3.06, 2.45, 35.87], [-3.15, -0.32, 33.7], [-5.63, 2.58, 33.63], [-0.64, -0.04, 33.54], [-5.68, -0.02, 33.31], [-8.37, 0.09, 33.05], [-5.99, -2.71, 33.12], [-5.01, 0.33, 30.8], [-6.27, 4.03, 29.96], [-3.4, -2.62, 31.26], [-3.39, 2.87, 30.81], [-5.9, -2.76, 29.34], [-8.11, 0.34, 29.03], [-5.26, -4.78, 28.32]], "largest_force_eV_per_A": 0.057}, "notes_on_the_results": {"warnings": ["HfZrO₄'s bare levels, and so the dipole, are those of its partly filled plane, and may be far from a real surface's. So may the line-up, where the crystals hardly bond.", "Sr₃GeO's bare levels, and so the dipole, are those of its partly filled plane, and may be far from a real surface's. So may the line-up, where the crystals hardly bond.", "In r²SCAN's narrower gaps the two crystals' bands overlap, so charge that passes between them may make the offsets too small.", "The joined cell has rearranged, moving an atom of O in HfZrO₄ by 2.3 Å and an atom of Sr in Sr₃GeO by 1.2 Å, and another search could end elsewhere.", "The crystals have begun to react or mix, and the values include that. These atoms have lost at least half of their shortest bonds to their own crystal, and are bonded to the other: 1 Sr of Sr₃GeO (from O to O)."]}, "run_times": ["structure search with the learned potential PET-MAD and D3 (146 atoms): 458 s on 16 vCPUs (AMD EPYC).", "r²SCAN+rVV10 potentials and edges of a bulk crystal in our DFT code, 2 runs (12 to 20 atoms): 6 to 9 s each on 16 vCPUs (AMD EPYC).", "HSE06 band edges of a bulk crystal in our DFT code (12 atoms): 9 s on 16 vCPUs (AMD EPYC).", "HSE06 band edges of a bulk crystal in our DFT code (20 atoms): 9 s on 60 vCPUs (AMD EPYC).", "r²SCAN+rVV10 relaxation of a slab in our DFT code, 5 runs (50 to 146 atoms): 48 to 944 s each on 16 vCPUs (AMD EPYC, Intel Xeon).", "r²SCAN+rVV10 single point of a slab in our DFT code, 5 runs (50 to 146 atoms): 62 to 693 s each on 16 vCPUs (AMD EPYC, Intel Xeon)."]}